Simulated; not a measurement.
{"property": "segregation of a dopant, solute or vacancy to a planar fault", "host": "AlP", "host_structure": "zinc-blende", "fault": "intrinsic stacking fault on (1 1 1)", "guest": "Sb on a site of Al, neutral", "series": ["Guests on sites of Al at the intrinsic stacking fault on (1 1 1) in zinc-blende AlP"], "definition": "A segregation energy is that of the cell with the guest at a site, less that with it at the reference, 12.3 Å from the fault's middle. A negative one means that the fault binds the guest. The record is for this charge alone, which needn't be the stable one.", "method": "r²SCAN in VASP 6.6.1, with plane waves and PAW, in a fixed periodic cell of 192 sites, in which the faults lie 25 Å apart and the guest 13.4 Å from its images. The learned potential PET-MAD, which knows no charge, relaxed 24 starts, with the guest or its neighbours pushed off each site. r²SCAN relaxed every atom, from each ideal site, and from six pushes of the guest or a neighbour, shaken and without symmetry. It took the PAW files P, Al and Sb_GW, and our own optimiser moved the atoms. Any Bader charges are critic2's, on VASP's grid, and any moments are within the PAW spheres. The plane waves had a cutoff of 350 eV, with Gaussian smearing of 0.01 eV, and energies are taken to zero width. The k-mesh was 2×2×1, shifted off Γ. Each final structure was run with and without spin, unless it had closed shells and a gap of over 0.4 eV, and the lower state kept. HSE06 and PBEsol repeated the main sites as single points on r²SCAN's structures, at 350 and 350 eV. The structures were scaled by 1.000 for PBEsol, which brings the pure host to that functional's own volume. HSE06 began from r²SCAN's spin, at the one k-point (¼, ¼, ¼) and with a coarser grid for the orbitals, and its energies add r²SCAN's change from those to its own mesh and grid. There is no spin–orbit coupling, and no vibration or temperature. Neighbours are listed out to 2.89 Å, or to 1.22 times the nearest one's distance if that is more. The clean fault's and the perfect crystal's values are from smaller cells, with their own meshes and cutoffs.", "known_errors": "No segregation energy has been checked against a measurement. Wider or longer cells moved ten guests' energies by 0.003 eV (3%) on average, and at most by 0.019. A search with about three times the starts, and harder shakes, changed one of 32 cases drawn at random by over 0.01 eV: an interstitial H, by 0.08. None of those guests had a lone pair. Any checks and tests that are quoted were made in another program, our DFT code, on like cells. On 33 cases in semiconductors, the two programs' segregation energies differed on average by 0.005 eV (2%) in r²SCAN and 0.004 (2%) in HSE06, and at most by 0.04 of 1.5 eV.", "segregation_energy_on_the_site_nearest_the_fault's_middle_eV": {"r2SCAN": -0.219, "HSE06": -0.218, "PBEsol": -0.221}, "agreement": "The methods agree on the sign. They span 0.003, or 1% of their mean size.", "sites": [{"height_ang": 0.4, "segregation_energy_eV": {"r2SCAN": -0.219, "HSE06": -0.218, "PBEsol": -0.221}, "r2SCAN": {"without_the_guest": {"stacking": "hexagonal", "neighbours_ang": "3 P at 2.371, 1 P at 2.377"}, "neighbours_ang": "1 P at 2.647, 3 P at 2.660", "move_off_the_site_ang": 0.06, "bader_charge_e": 0.8, "gap_on_a_mesh_that_misses_the_band_edges_eV": 0.81}}, {"height_ang": -2.77, "segregation_energy_eV": {"r2SCAN": -0.044, "HSE06": -0.046, "PBEsol": -0.042}, "r2SCAN": {"without_the_guest": {"stacking": "hexagonal", "neighbours_ang": "3 P at 2.371, 1 P at 2.377"}, "neighbours_ang": "3 P at 2.654, 1 P at 2.679", "move_off_the_site_ang": 0.01, "bader_charge_e": 0.7, "gap_on_a_mesh_that_misses_the_band_edges_eV": 0.69}}, {"height_ang": 3.56, "segregation_energy_eV": {"r2SCAN": -0.142}, "r2SCAN": {"without_the_guest": {"stacking": "cubic", "neighbours_ang": "4 P at 2.369"}, "neighbours_ang": "1 P at 2.641, 2 P at 2.661, 1 P at 2.666", "move_off_the_site_ang": 0.07, "bader_charge_e": 0.8, "gap_on_a_mesh_that_misses_the_band_edges_eV": 0.74}}, {"height_ang": -5.94, "segregation_energy_eV": {"r2SCAN": 0.0}, "r2SCAN": {"without_the_guest": {"stacking": "cubic", "neighbours_ang": "4 P at 2.369"}, "neighbours_ang": "3 P at 2.652, 1 P at 2.680", "move_off_the_site_ang": 0.03, "bader_charge_e": 0.7, "gap_on_a_mesh_that_misses_the_band_edges_eV": 0.65}}, {"height_ang": 9.88, "segregation_energy_eV": {"r2SCAN": 0.0}, "r2SCAN": {"without_the_guest": {"stacking": "cubic", "neighbours_ang": "4 P at 2.369"}, "neighbours_ang": "3 P at 2.652, 1 P at 2.684", "move_off_the_site_ang": 0.03, "bader_charge_e": 0.7, "gap_on_a_mesh_that_misses_the_band_edges_eV": 0.63}}, {"height_ang": -12.26, "role": "the reference", "stands_at_eV": 0.0, "r2SCAN": {"without_the_guest": {"stacking": "cubic", "neighbours_ang": "4 P at 2.369"}, "neighbours_ang": "2 P at 2.651, 1 P at 2.655, 1 P at 2.688", "move_off_the_site_ang": 0.03, "bader_charge_e": 0.7, "gap_on_a_mesh_that_misses_the_band_edges_eV": 0.63}}], "change_in_the_fault's_energy_for_each_percent_of_those_sites_mJ_per_m2": {"about": "It's an estimate for dilute guests spread at random, with no segregation. One part sums the energies on the 4 atomic planes of Al nearest the fault, and is uncertain by about 0.2, from the reference alone. The other is from the fault's own stress, as each per cent changes the lattice by +0.133%, taken as alike along all axes.", "r2SCAN": -4.4, "its_parts": {"from_the_sites": -5.0, "from_the_lattice": 0.6}}, "relaxation_volume_at_the_reference_from_the_cell's_pressure_r2SCAN_ang3": 16.4, "clean_fault_r2SCAN": {"energy_mJ_per_m2": 22.9, "expansion_along_the_normal_ang": 0.022, "volume_for_each_site_ang3": 20.5}, "perfect_crystal_r2SCAN": {"space_group": "F-43m (216)", "unstrained_cell_to_which_the_indices_refer": {"a_ang": 5.472, "b_ang": 5.472, "c_ang": 5.472, "alpha": 90.0, "beta": 90.0, "gamma": 90.0}, "bulk_modulus_at_fixed_shape_and_sites_GPa": 91, "unstrained_gap_on_its_own_denser_mesh_eV": 1.92}, "structures_r2SCAN": {"about": "The atoms are those nearest the guest, in Å from it, with z along the fault's normal.", "cell_ang": [[11.608, -6.702, 0.0], [0.0, 13.404, 0.0], [0.0, 0.0, 25.297]], "at_a_height_of_0.4_ang": ["Sb 0.000 0.000 0.000", "P -0.005 0.000 2.647", "P -2.190 -1.262 -0.824", "P -0.005 2.529 -0.825", "P 2.189 -1.266 -0.826", "P -0.002 0.001 -3.856", "Al 1.976 -1.142 -3.161", "Al -1.980 -1.141 -3.160", "Al -0.003 2.285 -3.161", "Al 3.942 0.000 0.063", "Al 1.968 3.416 0.063", "Al 1.969 -3.417 0.064", "Al -1.975 -3.415 0.064", "Al -1.977 3.416 0.064", "Al -3.948 0.000 0.064", "Al 1.964 -1.136 3.260", "Al -0.004 2.273 3.260", "Al -1.973 -1.137 3.260"], "at_the_reference": ["Sb 0.000 0.000 0.000", "P -2.149 1.240 -0.929", "P -0.006 -2.483 -0.932", "P 2.149 1.247 -0.934", "P -0.007 0.003 2.688", "Al 1.960 -3.397 -0.034", "Al 1.967 -1.135 3.199", "Al 3.923 0.003 -0.035", "Al -1.970 -3.399 -0.033", "Al 1.959 3.405 -0.035", "Al -1.965 3.402 -0.033", "Al -3.930 0.001 -0.032", "Al -0.004 2.282 3.199", "Al -1.978 -1.136 3.201", "Al -0.004 -2.266 -3.264", "Al -1.967 1.136 -3.263", "Al 1.962 1.138 -3.266"]}, "run_times": ["r²SCAN relaxation of the perfect crystal, in VASP (2 atoms): 87 s on 16 vCPUs (Intel Xeon).", "r²SCAN relaxation of a fault, with single points of it and of the perfect crystal, in VASP (16 atoms): 332 s on 32 vCPUs (AMD EPYC).", "a search of a guest's sites and forms on the learned potential PET-MAD (192 atoms): 122 s on 16 vCPUs (AMD EPYC).", "r²SCAN runs of the wide cell without a guest, in VASP, 2 runs (192 atoms): 529 to 2,170 s each on 32 vCPUs (AMD EPYC, Intel Xeon).", "r²SCAN relaxation and single point of a guest at one site, in VASP, 42 runs (192 atoms): 1,542 to 6,589 s each on 32 vCPUs (AMD EPYC, Intel Xeon).", "HSE06 single points on r²SCAN's structures, in VASP, 3 runs (192 atoms): 1,292 to 2,489 s each on 32 vCPUs (AMD EPYC).", "PBEsol search for the perfect crystal's volume, in VASP (2 atoms): 7 s on 16 vCPUs (Intel Xeon).", "PBEsol single points on r²SCAN's structures, in VASP, 3 runs (192 atoms): 146 to 380 s each on 32 vCPUs (AMD EPYC, Intel Xeon)."]}